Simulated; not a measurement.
{"formula": "Ti3MnPd12", "space_group": "P4/mmm", "property": "magnetocrystalline anisotropy and orbital moments", "method": {"name": "r²SCAN with spin–orbit coupling, in the projected form, by second variation, summed by tetrahedra", "program": "dft", "known_error": "On 20 ferromagnetic metals in our tests, given their measured structures and orders, it had the measured easy direction for 16 and the anisotropy constant within a factor of two for 10, but another order can reverse its sign. r²SCAN has no unique form for spins that can tilt. On 60 random magnets with small cells, in the DFT code but with smearing, older PAW data and coarser k-meshes, the spin–orbit part in its multicollinear form, which we trust less, differed from the projected form's by a median of 21%, and had the other sign for 6. In the projected form, second variation came within 10% of self-consistent runs for 56 of the 58 of those that had both."}, "notes": ["These values belong to the calculated collinear order, which may well not be the real one, and another order would have others.", "The anisotropy is for 0 K, and includes the dipolar energy. We haven't tested the orbital moments against measurements.", "An element's sites are numbered as they come in the structure.", "The remaining notes are on the crystal's structure and ground state.", "r²SCAN can give a metal moments that are too large, or that the real one lacks, and can choose the wrong order."], "caution": "The crystal's structure or ground state is in some doubt; see the notes after the results.", "values": {"anisotropy_constant_MJ_per_m3": -0.12, "anisotropy_energy_meV_per_magnetic_atom": -0.18, "easy_plane_at_right_angles_to": "c", "direction_is_clear_of_the_k_point_error": true, "field_that_turns_it_out_of_the_plane_T": 1.4, "spin_magnetisation_T": 0.22, "orbital_moments_μB": {"spins along c": {"Ti2": 0.003, "Mn": 0.013, "Pd5": 0.004}, "spins along a": {"Ti2": 0.002, "Mn": 0.013, "Pd5": 0.003}}}, "structure": {"cell": {"a": 3.896, "c": 15.601}, "sites": [["Ti", "1a", 0, 0, 0], ["Ti", "2g", 0, 0, 0.2541], ["Mn", "1b", 0, 0, 0.5], ["Pd", "1c", 0.5, 0.5, 0], ["Pd", "1d", 0.5, 0.5, 0.5], ["Pd", "2h", 0.5, 0.5, 0.2475], ["Pd", "4i", 0, 0.5, 0.1236], ["Pd", "4i", 0, 0.5, 0.3712]], "relaxed_in": "r²SCAN", "starting_structure": "a guess, made by putting other elements into a known structure and scaling its cell"}, "ground_state": {"method": "r²SCAN", "program": "dft", "energy_above_hull_meV_per_atom": 0, "magnetic_order": "ferromagnetic", "kind_of_order_is_decided_in_this_method": false}, "notes_on_the_results": {"notes": ["Spin–orbit coupling is added to the collinear state by second variation. In r²SCAN the spin moments within atomic spheres are Ti1 −0.03, Mn 4.23, Pd2 0.08, Pd5 0.05 μB.", "The spins lie in the plane at right angles to c. Along c they cost 0.184 meV per magnetic atom more, so K = −0.125 MJ/m³, to within about 0.017 from the k-points and how they are summed.", "In meV per magnetic atom, the energy along a less that along c is made of −0.093 from spin–orbit coupling in second variation with smearing, +0.003 from removing the smearing and −0.094 from the dipolar fields between the atoms (without a sample's shape). Half the change in each element's spin–orbit energy is Ti +0.001, Mn +0.042, Pd −0.132. That splits what two elements cause together equally between them, and would add up to the first part if second order were exact.", "Orbital moments are means over a site's atoms, projected on orthogonalised (Löwdin) atomic orbitals, in second variation, and positive where parallel to the atom's spin.", "As a magnet it has no easy axis, and so no magnetic hardness.", "The dipolar part is summed over the spin density of the run without spin–orbit coupling. It leaves out each atom's field on itself, taking an atom to be all the points that lie nearest to it.", "In its projected form, r²SCAN sees the spin density only along the direction that is being tested, so a tilt of the spins away from that direction has no exchange field.", "The finest k-mesh has 1,600 points. The directions' energies are summed on it by tetrahedra, which have no smearing but converge more slowly with the k-mesh. The density, the spin and orbital moments and the elements' shares have a Gaussian smearing of 0.1 eV. The PAW data and the cutoff, of 528 eV, are the defaults of the DFT code.", "The remaining notes are on the crystal's structure and ground state.", "The magnetic order is undecided, since the lowest states are too close to rank with confidence."]}, "run_times": {"this_property": ["r²SCAN single point (16 atoms, 200 k-points, spin-polarised): 21 s on 8 vCPUs (Intel Xeon).", "NumPy and SciPy, dipolar sum over the spin density: 7 s on 8 vCPUs (Intel Xeon).", "r²SCAN single point with force-theorem magnetic anisotropy, continued from the converged state (16 atoms, 200 k-points, 1,600-point k-mesh for the non-self-consistent bands, spin-polarised): 3.6 min on 8 vCPUs (Intel Xeon).", "Together these used 33 vCPU-minutes."]}}